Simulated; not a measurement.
{"material": "Cmcm ZrGe₂(010) on P4₂/nmc HfO₂(100)", "family": "metals on semiconductors and insulators", "design": {"substrate": "HfO2 P4_2/nmc", "film": "ZrGe2", "fit": 1}, "method": "One abrupt interface between two stoichiometric slabs in vacuum, at 0 K, with the film strained to the substrate. Indices are on the axes of each space group's standard setting. Each crystal was relaxed beforehand in r²SCAN+rVV10 in VASP. The learned potential PET-MAD ranked its faces and endings, and with D3 chose the arrangement, and but for magnetic metals and some other magnets set the film's thinning and inner displacements and each slab's far face, which DFT holds as they are. r²SCAN+rVV10 in our DFT code (PAW, 480 eV, dipole correction) relaxed up to 6 Å on each side of the interface, and the same atoms of each slab alone, for up to three pairs of endings. The values are those of the pair with the highest work of separation less the cost of its two cuts, which is the potential's less what the bare slabs gain in DFT. Band edges are those of the unstrained bulk crystals in HSE06, plus any spin–orbit shift from r²SCAN in VASP, lined up by the atoms' potentials in each slab's middle, and followed to the interface along any field there.", "check_against_measurements": {"summary": "The barriers were compared with published measurements on 249 pairs, whatever face was measured and with a pair's two barriers related by its measured gap, and were 0.45 eV off for electrons and 0.53 for holes (root mean square), with the largest misses on wide gaps. Their differences between two substrates under one metal beat predicting none, though for electrons only narrowly without the gaps of over 5 eV, but those between two metals on one substrate didn't: they were 0.44 eV off against 0.38, though 70% of those measured at 0.2 eV or more had the right sign. The works were compared with those of 62 pairs, mostly from liquid drops on ceramics or glass and then raised by 28% (the median by which the solid metals' calculated surface energies exceed their liquids' measured surface tensions), and were 0.76 J/m² too high on average, most of all on nitrides, SiC and diamond, and their differences were worse than predicting none (1.04 against 0.54 J/m²). The dipole is unchecked. Where two metals' barriers were calculated to differ by 0.65 eV or more, the measured difference was typically a third of that, so a ranking of metals is the calculation's, and may not hold in real contacts. The 25 electron barriers that were calculated at 0.6 eV or less, with 1.5 eV or more for holes, were 0.5 eV too low on average. About a fifth of the library was added after this comparison: most of its magnets, ordered alloys and semimetals, every crystal of over 24 atoms, and those with Pr, Nd or a noble gas. Eleven electron barriers with those metals, seven of them Cr's, were then 0.77 eV off, or 0.43 without Cr on BN, which was 2.2 eV too low. Three more were stopped unfinished.", "properties": {"electron barrier": {"bar": "missed, with an error in a change of substrate of 0.63 eV, against a bar of 0.40 and 1.31 for predicting no change", "least_change_taken_as_resolved": "0.65 eV"}, "hole barrier": {"bar": "missed, with an error in a change of substrate of 0.80 eV, against a bar of 0.40 and 1.71 for predicting no change", "least_change_taken_as_resolved": "0.8 eV"}}, "failed": {"a barrier's change between two metals on one substrate": "an error of 0.44 eV, against a bar of 0.40 and 0.38 for predicting no change", "work of separation": "an error in a change of 1.04 J/m², against a bar of 0.45 and 0.54 for predicting no change"}}, "known_limit": "Against measurements of liquid metals on crystals with a gap, this method's works of separation did worse than predicting no change. They are those of ideal, clean faces, and can be many times the measured ones, above all on diamond, SiC and nitrides.", "warnings": ["Nothing tests how far the two crystals would react in time, or whether this interface could be grown. Other faces, endings or oxygen contents can give very different values."], "caution": "Some of these results are doubtful; see the notes after them.", "substrate": {"formula": "HfO2", "space_group": "P4_2/nmc", "lattice_lengths_A": [3.564, 3.564, 5.152], "face": "(100)", "cells_in_the_ending": 1, "outer_planes_before_relaxing": "HfO₂, HfO₂ at 1.8 Å", "on_the_relaxed_bare_face": "each element's outermost atom lies at a depth of 0.0 Å for O and 0.3 Å for Hf", "hse06_gap_eV": 6.3, "r2scan_rvv10_gap_without_spin_orbit_coupling_eV": 5.16, "spin_orbit_coupling_included": true, "bare_ionisation_energy_eV": 7.18, "bare_electron_affinity_eV": 0.88}, "film": {"formula": "ZrGe2", "space_group": "Cmcm", "lattice_lengths_A": [3.81, 15.131, 3.762], "face": "(010)", "cells_in_the_ending": 1, "outer_planes_before_relaxing": "Zr, Ge at 0.7 Å, Ge at 2.5 Å", "on_the_relaxed_bare_face": "each element's outermost atom lies at a depth of 0.0 Å for Ge and 0.1 Å for Zr", "note": "The lattice lengths are the unstrained crystal's, and the bare levels the strained film's.", "bare_work_function_eV": 3.75}, "fit": "4 cells of ZrGe₂(010) on 3 of HfO₂(100), with [101] along [001], in 55.1 Å² and 147 atoms; the film is strained by +0.0% and −3.9% in the plane and +1.8% along its normal", "values": {"electron_barrier_eV": 1.69, "hole_barrier_eV": 4.61, "work_of_separation_J_per_m2": 1.69, "shortest_distance_across_A": 2.08, "interface_dipole_eV": 1.18}, "standard_errors": {}, "definitions": {"electron_barrier_eV": "The substrate's conduction edge less the Fermi level.", "hole_barrier_eV": "The Fermi level less the substrate's valence edge.", "work_of_separation_J_per_m2": "The energy to part the interface into two relaxed slabs, with the film still strained.", "shortest_distance_across_A": "The shortest distance between an atom of the substrate and one of the film.", "interface_dipole_eV": "How far joining raises the film's levels against the substrate's, from where a common vacuum level puts them."}, "search": ["the learned potential PET-MAD, with D3's dispersion, relaxed 30 placings of 3 pairs of endings, and has a work of separation of 1.54 J/m² for this one", "HfO₂ ends, before relaxing and in one cell of its face, in HfO₂, HfO₂ at 1.8 Å", "ZrGe₂ ends, before relaxing and in one cell of its face, in Zr, Ge at 0.7 Å, Ge at 2.5 Å"], "other_endings": ["in the same DFT with ZrGe₂ ending in Ge, Zr at 0.7 Å, Ge₂ at 2.9 Å, which ranks 0.57 J/m² behind: electron barrier 2.06 eV, hole barrier 4.25 eV, dipole +1.44 eV and work of separation 1.06 J/m², with a bare work function of 4.38 eV for ZrGe₂ and Ge–O nearest across (its joined cell's furthest atom, of O, moved 0.42 Å)", "in the same DFT with ZrGe₂ ending in Ge₂, Zr at 2.2 Å, Ge at 2.9 Å, which ranks 0.81 J/m² behind: electron barrier 2.72 eV, hole barrier 3.58 eV, dipole +1.68 eV and work of separation 0.91 J/m², with a bare work function of 5.28 eV for ZrGe₂ and Ge–O nearest across (its joined cell's furthest atom, of Ge, moved 0.74 Å)"], "bonding": "shortest distance across 2.08 Å (Zr–O, the film's atom first); contacts within 1.17 times their covalent radii and 0.7 Å of both atoms' shortest: Zr–O 7.3 per nm² at 2.08–2.71 Å, Zr–Hf 1.8 per nm² at 3.02 Å, Ge–Hf 5.4 per nm² at 3.05–3.23 Å", "structure": {"cell_A": [[0.0, 5.152, 0.0], [-10.693, 0.0, 0.0], [0.0, 0.0, 48.0]], "symbols": "Hf O O Hf O O Hf O O Hf O O Hf O O Hf O O Hf O O Hf O O Hf O O Hf O O Hf O O Hf O O Hf O O Hf O O Hf O O Hf O O Hf O O Hf O O Hf O O Hf O O Hf O O Hf O O Hf O O Hf O O Hf O O Hf O O Hf O O Hf O O Hf O O Hf O O Hf O O Hf O O Hf O O Ge Ge Zr Ge Ge Zr Ge Ge Zr Ge Ge Zr Ge Ge Zr Ge Ge Zr Ge Ge Zr Ge Ge Zr Ge Ge Zr Ge Ge Zr Ge Ge Zr Ge Ge Zr Ge Ge Zr Ge Ge Zr Ge Ge Zr Ge Ge Zr", "substrate_atoms": 99, "positions_from_the_learned_potential_A": [[-7.13, 2.05, 7.55], [-5.35, 0.91, 7.21], [-5.35, 3.34, 7.28], [-5.35, 4.68, 8.82], [-7.13, 0.69, 9.07], [-7.13, 3.31, 9.11], [-7.13, 2.52, 11.05], [-5.35, 1.57, 11.04], [-5.35, 4.14, 10.88], [-5.35, 0.0, 12.72], [-7.13, 1.04, 12.72], [-7.13, 3.61, 12.72], [-7.13, 2.58, 14.5], [-5.35, 1.54, 14.5], [-5.35, 4.11, 14.5], [-5.35, 0.0, 16.28], [-7.13, 1.04, 16.28], [-7.13, 3.61, 16.28], [-7.13, 2.58, 18.07], [-5.35, 1.54, 18.07], [-5.35, 4.11, 18.07], [-5.35, 0.0, 19.85], [-7.13, 1.04, 19.85], [-7.13, 3.61, 19.85], [-7.14, 2.53, 21.59], [-5.34, 1.39, 21.71], [-5.28, 3.97, 21.51], [-5.33, 5.07, 23.26], [-7.24, 0.83, 23.33], [-6.61, 3.36, 23.41], [-7.07, 2.19, 24.99], [-5.39, 0.95, 25.04], [-5.5, 3.3, 25.82], [-3.56, 2.05, 7.55], [-1.78, 0.91, 7.21], [-1.78, 3.34, 7.28], [-1.78, 4.68, 8.82], [-3.56, 0.69, 9.07], [-3.57, 3.31, 9.11], [-3.56, 2.52, 11.05], [-1.78, 1.57, 11.04], [-1.78, 4.14, 10.88], [-1.78, 0.0, 12.72], [-3.56, 1.04, 12.72], [-3.56, 3.61, 12.72], [-3.56, 2.58, 14.5], [-1.78, 1.54, 14.5], [-1.78, 4.11, 14.5], [-1.78, 0.0, 16.28], [-3.56, 1.04, 16.28], [-3.56, 3.61, 16.28], [-3.56, 2.58, 18.07], [-1.78, 1.54, 18.07], [-1.78, 4.11, 18.07], [-1.78, 0.0, 19.85], [-3.56, 1.04, 19.85], [-3.56, 3.61, 19.85], [-3.53, 2.55, 21.59], [-1.76, 1.6, 21.45], [-1.94, 4.16, 21.79], [-1.93, 4.74, 23.87], [-3.4, 1.05, 23.38], [-3.72, 3.6, 23.63], [-3.76, 2.2, 25.19], [-2.74, 0.51, 25.78], [-1.65, 3.2, 25.41], [-0.0, 2.05, 7.55], [-8.91, 0.91, 7.21], [-8.91, 3.34, 7.28], [-8.91, 4.68, 8.82], [-10.69, 0.69, 9.07], [-0.0, 3.31, 9.11], [-10.69, 2.52, 11.05], [-8.91, 1.57, 11.04], [-8.91, 4.14, 10.88], [-8.91, 0.0, 12.72], [0.0, 1.04, 12.72], [0.0, 3.61, 12.72], [0.0, 2.58, 14.5], [-8.91, 1.54, 14.5], [-8.91, 4.11, 14.5], [-8.91, 0.0, 16.28], [0.0, 1.04, 16.28], [0.0, 3.61, 16.28], [0.0, 2.58, 18.07], [-8.91, 1.54, 18.07], [-8.91, 4.11, 18.07], [-8.91, 0.0, 19.85], [0.0, 1.04, 19.85], [0.0, 3.61, 19.85], [-0.08, 2.59, 21.54], [-9.05, 1.49, 21.79], [-8.8, 4.06, 21.69], [-9.12, 5.09, 23.44], [-0.26, 0.92, 23.81], [-0.1, 3.6, 23.39], [-10.39, 2.45, 25.08], [-8.84, 1.02, 25.38], [-8.72, 3.54, 24.74], [-9.99, 4.61, 40.79], [-1.97, 4.61, 40.77], [-0.63, 0.74, 38.46], [-0.63, 3.32, 37.87], [-1.97, 4.61, 36.05], [-9.99, 4.61, 35.27], [-8.65, 0.74, 33.08], [-0.63, 0.74, 33.07], [-1.93, 4.59, 30.9], [-9.86, 4.5, 29.87], [-0.59, 0.79, 28.33], [-8.68, 0.93, 27.71], [-4.64, 4.61, 40.79], [-7.31, 4.61, 40.77], [-5.98, 0.74, 38.46], [-5.98, 3.32, 37.87], [-7.31, 4.61, 36.05], [-4.64, 4.61, 35.27], [-3.3, 0.74, 33.08], [-5.97, 0.74, 33.07], [-7.29, 4.7, 30.9], [-4.62, 4.6, 30.1], [-6.0, 0.82, 28.32], [-3.2, 0.54, 27.81], [-1.97, 2.04, 40.79], [-4.64, 2.03, 40.77], [-3.31, 3.32, 38.46], [-3.31, 0.74, 37.87], [-4.64, 2.03, 36.05], [-1.97, 2.03, 35.27], [-0.63, 3.32, 33.08], [-3.3, 3.32, 33.07], [-4.69, 2.03, 30.89], [-2.0, 2.02, 30.1], [-3.43, 3.11, 28.26], [-0.78, 3.35, 27.81], [-7.32, 2.04, 40.79], [-9.99, 2.03, 40.77], [-8.65, 3.32, 38.46], [-8.65, 0.74, 37.87], [-9.99, 2.03, 36.05], [-7.31, 2.03, 35.27], [-5.98, 3.32, 33.08], [-8.65, 3.32, 33.07], [-10.02, 1.98, 30.9], [-7.43, 2.16, 29.95], [-8.82, 3.54, 27.34], [-6.08, 3.42, 27.79]], "relaxed_positions_A": [[-7.13, 2.05, 7.55], [-5.35, 0.91, 7.21], [-5.35, 3.34, 7.28], [-5.35, 4.68, 8.82], [-7.13, 0.69, 9.07], [-7.13, 3.31, 9.11], [-7.13, 2.52, 11.05], [-5.35, 1.57, 11.04], [-5.35, 4.14, 10.88], [-5.35, 0.0, 12.72], [-7.13, 1.04, 12.72], [-7.13, 3.61, 12.72], [-7.13, 2.58, 14.5], [-5.35, 1.54, 14.5], [-5.35, 4.11, 14.5], [-5.35, 0.0, 16.28], [-7.13, 1.04, 16.28], [-7.13, 3.61, 16.28], [-7.13, 2.58, 18.07], [-5.35, 1.54, 18.07], [-5.35, 4.11, 18.07], [-5.35, 0.0, 19.85], [-7.13, 1.04, 19.85], [-7.13, 3.61, 19.85], [-7.16, 2.54, 21.64], [-5.34, 1.45, 21.68], [-5.27, 4.02, 21.5], [-5.32, 5.13, 23.26], [-7.24, 0.9, 23.29], [-6.61, 3.43, 23.4], [-7.04, 2.24, 25.0], [-5.37, 1.0, 24.99], [-5.47, 3.35, 25.77], [-3.56, 2.05, 7.55], [-1.78, 0.91, 7.21], [-1.78, 3.34, 7.28], [-1.78, 4.68, 8.82], [-3.56, 0.69, 9.07], [-3.57, 3.31, 9.11], [-3.56, 2.52, 11.05], [-1.78, 1.57, 11.04], [-1.78, 4.14, 10.88], [-1.78, 0.0, 12.72], [-3.56, 1.04, 12.72], [-3.56, 3.61, 12.72], [-3.56, 2.58, 14.5], [-1.78, 1.54, 14.5], [-1.78, 4.11, 14.5], [-1.78, 0.0, 16.28], [-3.56, 1.04, 16.28], [-3.56, 3.61, 16.28], [-3.56, 2.58, 18.07], [-1.78, 1.54, 18.07], [-1.78, 4.11, 18.07], [-1.78, 0.0, 19.85], [-3.56, 1.04, 19.85], [-3.56, 3.61, 19.85], [-3.53, 2.58, 21.64], [-1.76, 1.64, 21.41], [-1.92, 4.18, 21.76], [-1.93, 4.8, 23.9], [-3.39, 1.1, 23.34], [-3.73, 3.65, 23.6], [-3.73, 2.26, 25.19], [-2.69, 0.57, 25.74], [-1.69, 3.22, 25.33], [-0.0, 2.05, 7.55], [-8.91, 0.91, 7.21], [-8.91, 3.34, 7.28], [-8.91, 4.68, 8.82], [-10.69, 0.69, 9.07], [-0.0, 3.31, 9.11], [-10.69, 2.52, 11.05], [-8.91, 1.57, 11.04], [-8.91, 4.14, 10.88], [-8.91, 0.0, 12.72], [0.0, 1.04, 12.72], [0.0, 3.61, 12.72], [0.0, 2.58, 14.5], [-8.91, 1.54, 14.5], [-8.91, 4.11, 14.5], [-8.91, 0.0, 16.28], [0.0, 1.04, 16.28], [0.0, 3.61, 16.28], [0.0, 2.58, 18.07], [-8.91, 1.54, 18.07], [-8.91, 4.11, 18.07], [-8.91, 0.0, 19.85], [0.0, 1.04, 19.85], [0.0, 3.61, 19.85], [-0.09, 2.63, 21.59], [-9.06, 1.54, 21.75], [-8.8, 4.11, 21.69], [-9.11, 5.13, 23.48], [-0.26, 0.99, 23.78], [-0.1, 3.68, 23.4], [-10.38, 2.49, 25.1], [-8.83, 1.06, 25.37], [-8.72, 3.56, 24.71], [-9.94, 4.58, 40.8], [-1.91, 4.58, 40.78], [-0.58, 0.71, 38.48], [-0.58, 3.29, 37.88], [-1.91, 4.58, 36.07], [-9.93, 4.58, 35.29], [-8.6, 0.71, 33.09], [-0.57, 0.71, 33.09], [-1.87, 4.57, 30.89], [-9.84, 4.5, 29.96], [-0.54, 0.77, 28.34], [-8.64, 0.87, 27.69], [-4.59, 4.58, 40.8], [-7.26, 4.58, 40.78], [-5.93, 0.71, 38.48], [-5.92, 3.29, 37.88], [-7.26, 4.58, 36.07], [-4.59, 4.58, 35.29], [-3.25, 0.71, 33.09], [-5.92, 0.71, 33.09], [-7.25, 4.64, 30.9], [-4.57, 4.55, 30.15], [-5.94, 0.74, 28.32], [-3.17, 0.6, 27.81], [-1.92, 2.01, 40.8], [-4.59, 2.0, 40.78], [-3.25, 3.29, 38.48], [-3.25, 0.71, 37.88], [-4.59, 2.0, 36.07], [-1.91, 2.0, 35.29], [-0.58, 3.29, 33.09], [-3.25, 3.29, 33.09], [-4.61, 1.99, 30.88], [-1.92, 2.0, 30.16], [-3.3, 3.18, 28.26], [-0.65, 3.33, 27.84], [-7.26, 2.01, 40.8], [-9.93, 2.0, 40.78], [-8.6, 3.29, 38.48], [-8.6, 0.71, 37.88], [-9.93, 2.0, 36.07], [-7.26, 2.0, 35.29], [-5.92, 3.29, 33.09], [-8.59, 3.29, 33.09], [-9.95, 1.94, 30.9], [-7.34, 2.1, 29.97], [-8.69, 3.47, 27.44], [-5.96, 3.33, 27.79]], "largest_force_eV_per_A": 0.04}, "notes_on_the_results": {"warnings": ["The joined cell has rearranged, moving an atom of O in HfO₂ by 1.4 Å, and another search could end elsewhere."]}, "run_times": ["structure search with the learned potential PET-MAD and D3 (147 atoms): 444 s on 16 vCPUs (AMD EPYC).", "r²SCAN+rVV10 potentials and edges of a bulk crystal in our DFT code (6 atoms): 4 s on 16 vCPUs (AMD EPYC).", "HSE06 band edges of a bulk crystal in our DFT code (6 atoms): 7 s on 16 vCPUs (AMD EPYC).", "r²SCAN+rVV10 relaxation of a slab in our DFT code, 7 runs (48 to 147 atoms): 55 to 1,132 s each on 16 vCPUs (AMD EPYC, Intel Xeon).", "r²SCAN+rVV10 single point of a slab in our DFT code, 3 runs (147 atoms): 252 to 328 s each on 60 vCPUs (Intel Xeon).", "r²SCAN+rVV10 single point of a slab in our DFT code, 4 runs (48 to 99 atoms): 67 to 275 s each on 16 vCPUs (AMD EPYC, Intel Xeon)."]}